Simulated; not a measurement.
{"formula": "CsGaBr3", "space_group": "P2_1/c", "property": "Bader charges", "method": {"name": "r²SCAN+rVV10, with Bader's analysis of the density", "program": "our DFT code", "known_error": "In our tests on over 100 crystals, our DFT code's and VASP's mean charges of an element differed by 0.01 e in the median, and by about 0.3 e at most, in perchlorates, where our DFT code's match a calculation with all the electrons."}, "notes": ["A Bader charge is not an oxidation state: in a salt it's usually smaller, and in an alloy it also counts how the atoms share the space.", "Our own script averages the atoms' charges, and gives any maximum of the density on a bond between two like atoms of a non-metal or metalloid to those atoms.", "The remaining notes are on the crystal's structure and ground state.", "The gap of a halide in r²SCAN+rVV10 is typically 25 to 35% too narrow, by our tests."], "structure": {"cell": {"a": 7.57, "b": 8.311, "c": 13.777, "beta": 121.57}, "sites": [["Cs", "4e", 0.2141, 0.0943, 0.2556], ["Ga", "4e", 0.0917, 0.6159, 0.0526], ["Br", "4e", 0.1439, 0.177, 0.9653], ["Br", "4e", 0.3034, 0.726, 0.9883], ["Br", "4e", 0.3085, 0.5631, 0.2524]], "relaxed_in": "r²SCAN+rVV10", "starting_structure": "a guess, made by putting other elements into another crystal's structure, and relaxing or resizing it with learned potentials"}, "values": {"mean_charges_e": {"Cs": 0.86, "Ga": 0.96, "Br": -0.61}, "mean_basin_volumes_Å3": {"Cs": 40.1, "Ga": 15.9, "Br": 41.9}}, "ground_state": {"method": "r²SCAN+rVV10", "program": "our DFT code", "energy_above_hull_meV_per_atom": 0, "magnetic_order": "none"}, "run_times": {"this_property": ["Our DFT code, r²SCAN+rVV10 single point with Bader charges (20 atoms, 60 k-points): 28 s on 16 vCPUs (Intel Xeon)."]}}